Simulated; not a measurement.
{"series": "Ordered monolayers: R = butyl; bare ZrN(100); 3.82 molecules per nm²", "what_changes": "the head", "about": "These values are gathered from the members' own records, and the series may have further members that aren't given here. A pair of members is compared in the methods that have both. The methods disagree on it if two put it in opposite orders, each by more than any stated margin, and it's otherwise too close to tell if one is within that margin. Signs are counted likewise. A percentage is null where the mean size is within the margin. Agreement between methods doesn't show that they're right.", "quantities": [{"quantity": "the energy of the equation, per molecule, in eV", "methods_and_checks": ["Plane-wave PAW DFT in VASP 6.6.1, at 0 K with no vibrations. rev-vdW-DF2 relaxed the structures, and r²SCAN+rVV10, optB88-vdW and BEEF-vdW are single points on those. This slab is thin: with four more planes, one layer's change of work function went from 0.13 to 0.28 eV, and the energy moved by at most 0.05 eV (4%). These calculations missed our marks against measured monolayers, as their changes of work function are off by 69 to 87%, mostly too negative, and their energies are unchecked. A second, harder search of 55 random layers found a packing over 0.1 eV lower for 3 of them, by up to 0.3 eV (16%). It moved their changes of work function, which depend strongly on the packing, by about 0.14 eV (12%) on average, and by up to 1.6 eV."], "members": [{"member": "R–COOH → RCOO* + ½ H₂", "rev-vdW-DF2": -3.19, "r²SCAN+rVV10": -3.44, "optB88-vdW": -3.52, "BEEF-vdW": -3.02}, {"member": "R–NH₂ → RNH₂*", "rev-vdW-DF2": -1.22, "r²SCAN+rVV10": -1.31, "optB88-vdW": -1.39, "BEEF-vdW": -0.88}, {"member": "R–PO(OH)₂ → RPO₃H* + ½ H₂", "rev-vdW-DF2": -4.11, "r²SCAN+rVV10": -4.44, "optB88-vdW": -4.47, "BEEF-vdW": -3.7}, {"member": "R–SH → RS* + ½ H₂", "rev-vdW-DF2": -2.14, "r²SCAN+rVV10": -2.35, "optB88-vdW": -2.37, "BEEF-vdW": -1.86}], "agreement": {"margin": 0.1, "all methods": {"on_each_member's_sign": {"agree": 4, "disagree": 0}, "on_each_pair's_order": {"agree": 6, "disagree": 0}}, "r²SCAN+rVV10 against rev-vdW-DF2": {"on_each_member's_sign": {"agree": 4, "disagree": 0}, "on_each_pair's_order": {"agree": 6, "disagree": 0}, "mean_difference": -0.22, "mean_absolute_difference_as_percent_of_the_mean_size": 8.3, "mean_absolute_difference_in_changes_between_members_as_percent_of_their_mean_size": 7.8}, "optB88-vdW against rev-vdW-DF2": {"on_each_member's_sign": {"agree": 4, "disagree": 0}, "on_each_pair's_order": {"agree": 6, "disagree": 0}, "mean_difference": -0.272, "mean_absolute_difference_as_percent_of_the_mean_size": 10.2, "mean_absolute_difference_in_changes_between_members_as_percent_of_their_mean_size": 6.9}, "BEEF-vdW against rev-vdW-DF2": {"on_each_member's_sign": {"agree": 4, "disagree": 0}, "on_each_pair's_order": {"agree": 6, "disagree": 0}, "mean_difference": 0.3, "mean_absolute_difference_as_percent_of_the_mean_size": 11.3, "mean_absolute_difference_in_changes_between_members_as_percent_of_their_mean_size": 8.0}}}, {"quantity": "the change of work function, in eV"}]}